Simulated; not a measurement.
{"material": "amorphous Al₅₅Si₄₅ oxynitride with 24% N", "family": "silicate, aluminate and oxynitride glasses", "design": {"Al": 55, "Mg": 0, "Sr": 0, "La": 0, "Y": 0, "Sc": 0, "Ta": 0, "Ti": 0, "nitrogen": 24}, "nominal_atomic_percent": {"Al": 21.65, "Si": 17.71, "O": 46.08, "N": 14.55}, "method": "One small cell of this glass, which a learned potential quenched from the melt. r²SCAN in the DFT code relaxed the atoms without spin, in a cell whose volume the potential had set, and HSE06 was run on the result. A gap lies between a cell's highest filled and lowest empty levels at Γ, so tail and defect states count. The formation energy is from the elements' crystals and O₂ and N₂ molecules, with no correction. The quench is many orders of magnitude faster than any real melt's, and the glass has no hydrogen or pores, so a deposited film may be denser or lighter. This composition may crystallise, unmix or lose nitrogen when it is really melted.", "check_against_measurements": "None of these values has been checked against measurements.", "atoms_in_the_cell": {"Al": 17, "N": 11, "O": 37, "Si": 14}, "shows_crystalline_order": false, "formation_energy_ev_per_atom": -2.554, "r2scan_gap_ev": 4.054, "hse06_gap_ev": 4.984, "relaxation": {"converged": true, "steps": 5, "energy_change_ev": -0.079, "largest_force_left_ev_per_angstrom": 0.032}, "structure_from_the_learned_potential": {"cubic_cell_side_angstrom": 9.848, "positions_angstrom": {"Al": [[5.238, 1.494, 8.505], [3.287, 0.674, 2.446], [3.021, 2.725, 4.966], [9.831, 2.062, 4.658], [8.306, 9.741, 3.45], [7.645, 8.063, 7.694], [1.356, 3.9, 6.775], [3.045, 2.839, 0.558], [7.357, 3.191, 3.536], [8.153, 1.621, 7.458], [3.682, 7.691, 1.996], [7.901, 0.169, 9.644], [0.418, 5.58, 1.261], [3.832, 5.577, 5.952], [1.597, 9.473, 4.318], [2.004, 7.528, 6.404], [5.638, 0.923, 4.425]], "N": [[2.378, 8.865, 2.718], [4.231, 0.165, 7.588], [8.89, 4.529, 0.562], [8.971, 1.704, 9.252], [1.279, 2.749, 0.156], [7.612, 9.32, 1.738], [1.187, 3.431, 5.009], [6.472, 2.332, 7.422], [9.801, 7.378, 1.601], [1.377, 5.082, 2.772], [4.973, 4.576, 6.932]], "O": [[6.841, 3.85, 5.037], [2.138, 5.518, 6.539], [2.677, 1.294, 3.966], [2.159, 9.517, 6.017], [6.131, 0.752, 0.09], [3.801, 7.415, 6.069], [2.504, 7.638, 0.627], [3.275, 1.14, 0.82], [4.838, 2.301, 5.203], [8.035, 8.079, 9.455], [0.597, 9.784, 0.794], [3.905, 6.201, 2.725], [5.97, 7.809, 7.387], [3.535, 3.636, 2.019], [6.722, 3.821, 2.08], [7.777, 9.796, 7.842], [7.281, 1.352, 3.855], [4.325, 3.092, 9.125], [6.275, 4.834, 9.492], [3.556, 4.472, 4.505], [9.272, 5.675, 4.594], [5.053, 8.403, 1.293], [0.106, 0.499, 3.795], [5.408, 9.289, 5.214], [1.55, 0.536, 8.338], [2.594, 2.325, 6.744], [5.105, 0.651, 2.713], [1.897, 7.615, 8.101], [7.272, 6.395, 1.547], [0.905, 7.78, 5.002], [9.165, 1.615, 6.12], [9.119, 3.288, 3.497], [8.262, 8.197, 4.226], [8.763, 7.267, 6.658], [1.457, 5.448, 9.709], [3.9, 5.849, 9.024], [0.017, 3.849, 7.846]], "Si": [[9.652, 3.399, 9.405], [4.878, 8.683, 6.615], [2.664, 0.699, 7.202], [0.802, 1.181, 9.597], [2.435, 6.569, 9.168], [0.363, 4.504, 3.969], [1.242, 8.448, 1.454], [5.871, 3.311, 6.195], [8.177, 7.688, 1.204], [9.174, 7.225, 5.109], [3.07, 4.861, 2.932], [4.924, 4.613, 8.634], [5.92, 9.709, 1.484], [7.265, 4.844, 0.951]]}}, "structure_relaxed_by_dft": {"cubic_cell_side_angstrom": 9.848, "positions_angstrom": {"Al": [[5.24, 1.489, 8.496], [3.285, 0.683, 2.443], [3.025, 2.743, 4.967], [9.825, 2.075, 4.661], [8.3, 9.746, 3.466], [7.651, 8.057, 7.692], [1.31, 3.901, 6.779], [3.054, 2.821, 0.562], [7.357, 3.209, 3.548], [8.165, 1.621, 7.447], [3.695, 7.69, 1.982], [7.907, 0.164, 9.627], [0.42, 5.577, 1.249], [3.819, 5.569, 5.969], [1.59, 9.47, 4.318], [1.989, 7.522, 6.414], [5.628, 0.93, 4.438]], "N": [[2.386, 8.868, 2.716], [4.224, 0.171, 7.574], [8.879, 4.527, 0.585], [8.962, 1.706, 9.254], [1.283, 2.741, 0.174], [7.607, 9.317, 1.753], [1.186, 3.44, 5.009], [6.478, 2.319, 7.414], [9.803, 7.38, 1.589], [1.381, 5.086, 2.761], [4.989, 4.584, 6.93]], "O": [[6.886, 3.86, 5.064], [2.136, 5.509, 6.575], [2.681, 1.296, 3.968], [2.151, 9.518, 6.013], [6.14, 0.736, 0.088], [3.79, 7.41, 6.072], [2.503, 7.625, 0.629], [3.312, 1.122, 0.81], [4.844, 2.332, 5.187], [8.034, 8.091, 9.468], [0.622, 9.789, 0.779], [3.935, 6.183, 2.666], [5.973, 7.8, 7.386], [3.535, 3.611, 2.028], [6.697, 3.835, 2.097], [7.771, 9.794, 7.832], [7.28, 1.356, 3.883], [4.317, 3.091, 9.115], [6.273, 4.834, 9.497], [3.547, 4.499, 4.5], [9.253, 5.675, 4.575], [5.058, 8.402, 1.256], [0.105, 0.507, 3.782], [5.414, 9.291, 5.222], [1.535, 0.561, 8.322], [2.592, 2.333, 6.74], [5.102, 0.632, 2.724], [1.885, 7.608, 8.11], [7.269, 6.4, 1.559], [0.907, 7.764, 4.995], [9.187, 1.603, 6.121], [9.12, 3.297, 3.488], [8.256, 8.205, 4.242], [8.772, 7.243, 6.663], [1.466, 5.443, 9.709], [3.897, 5.847, 9.007], [9.836, 3.84, 7.868]], "Si": [[9.647, 3.398, 9.427], [4.879, 8.677, 6.622], [2.658, 0.707, 7.192], [0.787, 1.191, 9.587], [2.439, 6.558, 9.162], [0.368, 4.514, 3.96], [1.25, 8.45, 1.441], [5.896, 3.322, 6.203], [8.169, 7.694, 1.213], [9.171, 7.215, 5.111], [3.075, 4.863, 2.917], [4.926, 4.612, 8.633], [5.912, 9.706, 1.48], [7.252, 4.847, 0.967]]}}, "run_times": ["a learned potential's quench at 7 K/ps in LAMMPS, 4 melts to a run, 4 runs (399 to 401 atoms): 4,212 to 4,991 s each on 4 vCPUs (AMD EPYC).", "a learned potential's quench of 6 small cells in LAMMPS (81 atoms): 264 s on 4 vCPUs (AMD EPYC).", "r²SCAN relaxation, 6 runs (79 to 81 atoms): 15 to 30 s each on 16 vCPUs (AMD EPYC).", "r²SCAN single point, 6 runs (79 to 81 atoms): 6 to 15 s each on 16 vCPUs (AMD EPYC, Intel Xeon).", "HSE06 single point, 6 runs (79 to 81 atoms): 11 to 38 s each on 16 vCPUs (AMD EPYC, Intel Xeon)."]}